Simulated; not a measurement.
{"film": "amorphous In–Zn oxide (In:Zn = 2:1)", "defect": "one H in an oxygen vacancy", "series": "Single H atoms in oxygen vacancies in amorphous In–Zn oxide (In:Zn = 2:1), from site to site", "method": "Plane-wave PAW DFT in our DFT code, at the one k-point (¼, ¼, ¼) and at the film's own fixed lattice. r²SCAN found the structures, with the middle of a smooth cutoff at 330 eV in the searches and then at 540 eV. HSE06, DD-PBE0 and HISS are single points at those structures, at 510 eV. DD-PBE0 has 1/ε∞ = 0.246 of exact exchange, by the film's calculated ε∞, and HISS is a double range-separated hybrid. An even number of electrons was relaxed without spin, and then tested for a lower magnetic state in r²SCAN, but in the hybrids only at saddles with a narrow gap. \"HSE06, relaxed\" is no single point, but has each structure converged again in HSE06. At each charge DFT relaxed starting structures about the site, and for a full shell that stayed there a learned potential proposed more. The lowest form at the site was taken, which needn't be the lowest in the cell. Where hops were searched, it then settled, step by step, into any lower minimum that it reaches with its electrons kept, either over less than 0.2 eV or, if that minimum is no hop away, by a way no higher than its lowest hop. Values are for the settled form unless they say otherwise. Only forms with the H on metal were searched, and a hydroxyl beside trapped electrons may lie lower. Further electrons count as the defect's if a metal within 4.2 Å of the H has a good share of them, so their trap may be a new bond beside it. Some starts at −1 moved metals or an O by 1 to 3 Å to make room for one, and how fast such a form arises is unknown. The learned potential followed up only the first round of those starts, and only where that gave a new or lower form. A hop moves an O or H by over 1.5 Å to another site, or changes what an H is bonded to. It keeps any trapped electrons at every minimum and saddle on its way, and in r²SCAN has a barrier back of at least 0.15 eV. Its barrier is r²SCAN's highest saddle over the start, with no zero-point energy or correction for images. Where it has several, those within 0.1 eV of that one were tested too, and some lower ones, as where its prefactor is large. Its rate adds the waiting time over any of them that lengthens the wait by a quarter or more in some method. An untested one may still be the slowest. A rate is along that one way, and counts no time in any minimum but the start. A hop's end may fall further. A single hop may be undone, so these aren't the activation energies of diffusion. Climbing-image nudged elastic bands (NEBs) ran towards the likeliest neighbouring minima. A saddle was sought at each hump, and any that converged was relaxed down both sides, until saddles, or NEBs with no hump, joined the two ends, or a few rounds had run. The lowest hops found are given, with each sort of end in turn. Rates are from harmonic transition-state theory with quantum modes and no thermal expansion, times Skodje and Truhlar's tunnelling factor for a parabolic barrier. A prefactor is one saddle's rate divided by exp(−barrier/kT), so it includes the zero-point energy, which the barrier leaves out. Every method's rate has r²SCAN's prefactor, in which any other mode within 15 cm⁻¹ of zero counts as 15. The modes are the whole cell's, at the lower cutoff. Structures and charges are r²SCAN's. In, Ga and Zn count as bonded to O within 2.65, 2.35 and 2.5 Å, and to H within 2.45, 2.2 and 2.25. A bond to O is broken or made if it passes that by 0.15 Å on both sides. Coordinates are in Å from the O, the vacant site, the H or the middle of two H.", "film's_making": "The film is modelled by 8 cubic, periodic and stoichiometric cells of 168 atoms, with no surface and no hydrogen of their own. A learned potential cooled each from a melt, at 30 K/ps from 1,900 to 700 K, at no pressure. Most compositions were cooled more slowly, but those like this one then tend to crystallise. r²SCAN relaxed the cells to zero pressure, though a cube keeps a shear stress of about 1 GPa, and aged them: it put a vacancy (neutral, and +2) or a proton at each O, or a hydride beside each metal atom, relaxed, undid that and relaxed again, and kept any form that was over 0.04 eV lower with no O–O or metal–metal bond. A wider search can still find lower ones. A sputtered or ALD film isn't made so, and its structure may differ.", "known_errors": "At 34 sites r²SCAN's search was repeated with twice the effort and another seed. Of their 50 lowest barriers, 37 stayed within 0.05 eV. The rest moved by a median of 24%, and three several-fold, mostly as the defect began in another form. At the full cutoff and with opposite finite differences, 12 hops' r²SCAN prefactors moved by 0.08 of a decade (root mean square; 20%), but the harmonic approximation itself wasn't tested. Converged again in cells eight times as large, in r²SCAN at the lower cutoff, 61 barriers moved by 0.10 eV (root mean square; 12% of their mean), and most where the defect rearranges the film widely. Nine more had saddles whose filled level lay over r²SCAN's conduction edge or within 0.3 eV of it, and at least four of those ionised. Even with their electrons kept at the defect, the nine fell by 25% on average (17% in HSE06 at those structures), and two by over 75%. At the same structures, 31 r²SCAN barriers differed in VASP by 0.05 eV (root mean square; 6%). Against the RPA at the same structures, 36 barriers of defects with H were on average 12% lower in r²SCAN, and 7 to 8% in HSE06 and DD-PBE0, while HISS's scattered by 12%. For 24 of bare vacancies, the root mean square difference was 5% in HSE06 and DD-PBE0, 10% in r²SCAN and 14% in HISS.", "lab_check": "We found no measured barrier or rate that is known to be this defect's, so these values are unchecked. Models of films' anneals and transistors' drift that were built on like calculations have missed their tests against measurements.", "cell": {"atoms": "In48 Zn24 O96", "side_Å": 13.08, "film's_density_g/cm³": 6.48}, "site": "cell 8, site 105 (In4), an O that was chosen at random, apart from its cell's others", "charges": [{"charge": "+1", "start": {"vacant_O_site_in_the_perfect_film": {"its_metals_(and_how_many_O_each_has)": "In at 2.05 Å (6 O), In at 2.10 Å (6 O), In at 2.20 Å (6 O), In at 2.34 Å (6 O)", "Bader_charge_e": -1.3, "electron's_potential_energy_over_the_mean_at_O_eV": 0.71}, "hydrogen_is": "H on metal", "hydrogen": [{"nearest_O_Å": 2.452, "its_metals": "In at 1.87 Å (5 O), In at 1.99 Å (5 O)", "Bader_charge_e": -0.48}]}, "search": "36 relaxations at neighbouring places, 8 NEBs and 14 saddles", "ionising": "It can give electrons to the conduction band, as it becomes a hydroxyl. In r²SCAN the lowest such way found has its top 1.30 eV over the start. That is only an upper bound, and has no rate, since the band lies well over its true edge at this k-point.", "hops": [{"hop": "H moves among the metals", "saddles_on_the_way": 1, "H_moves_Å": [3.86], "film's_change": {"furthest_move": "O by 0.89 Å", "move_over_0.5_Å": "1 O", "bonds_broken": "1 In–O", "bonds_made": "1 In–O"}, "saddle": {"its_unstable_mode_moves_most": "H", "hydrogen": [{"nearest_O_Å": 2.297, "its_metals": "In at 1.83 Å (5 O), In at 1.91 Å (4 O)", "Bader_charge_e": -0.44}], "atoms_within_3.5_Å_of_the_moving_H_xyz": "H 0.00 0.00 0.00; In -1.74 0.05 0.59; In 1.41 -1.17 0.56; O -1.22 1.72 -0.90; O 2.19 0.39 -0.60; O -0.50 -1.78 1.58; In 0.90 1.32 -1.98; O -2.14 -1.67 -0.77; O 0.94 -2.63 -0.79; In -0.59 -1.97 -2.10; Zn -0.29 3.00 0.34; O -1.47 1.15 2.41; O 0.39 -0.38 -3.18; O 1.13 2.42 1.86; In 2.75 2.02 0.66; O 1.33 3.14 -0.76", "imaginary_wavenumber_cm⁻¹": 203}, "end": {"hydrogen_is": "H on metal", "hydrogen": [{"nearest_O_Å": 2.339, "its_metals": "In at 1.86 Å (4 O), In at 1.88 Å (5 O)", "Bader_charge_e": -0.44}]}, "end_over_the_start_eV": {"r²SCAN": 0.91, "HSE06": 0.95, "DD-PBE0": 0.96, "HISS": 1.03, "HSE06, relaxed": 0.96}, "barrier_eV": {"r²SCAN": 1.26, "HSE06": 1.29, "DD-PBE0": 1.29, "HISS": 1.39, "HSE06, relaxed": 1.28}, "barrier's_range_across_methods": {"eV": 0.14, "percent_of_their_mean": 10}, "zero-point_change_eV": -0.03, "rates": {"100 °C": {"prefactor_THz": 58.0, "log10_of_the_rate_per_second": {"r²SCAN": -3.2, "HSE06": -3.6, "DD-PBE0": -3.6, "HISS": -5.0, "HSE06, relaxed": -3.5}, "range_in_decades": 1.8, "H's_rate_over_D's": 1.2}, "250 °C": {"prefactor_THz": 63.0, "log10_of_the_rate_per_second": {"r²SCAN": 1.7, "HSE06": 1.4, "DD-PBE0": 1.4, "HISS": 0.4, "HSE06, relaxed": 1.5}, "range_in_decades": 1.3, "H's_rate_over_D's": 1.2}, "400 °C": {"prefactor_THz": 65.0, "log10_of_the_rate_per_second": {"r²SCAN": 4.4, "HSE06": 4.2, "DD-PBE0": 4.2, "HISS": 3.4, "HSE06, relaxed": 4.3}, "range_in_decades": 1.0, "H's_rate_over_D's": 1.2}}}, {"hop": "H moves among the metals", "saddles_on_the_way": 1, "H_moves_Å": [3.96], "film's_change": {"furthest_move": "O by 0.29 Å"}, "saddle": {"its_unstable_mode_moves_most": "H", "hydrogen": [{"nearest_O_Å": 2.196, "its_metals": "In at 1.73 Å (4 O), In at 2.35 Å (6 O), In at 2.38 Å (5 O)", "Bader_charge_e": -0.4}], "atoms_within_3.5_Å_of_the_moving_H_xyz": "H 0.00 0.00 0.00; In 1.37 -0.19 -1.04; O -1.30 1.64 0.67; O -1.13 -1.92 0.33; In -1.73 -0.23 1.57; In 0.57 1.81 1.43; O 2.20 1.51 0.08; O 2.11 -2.05 -0.33; O -0.03 0.23 2.96; O 0.59 -1.58 -2.60; O 1.38 1.08 -2.64; In -2.68 1.67 -0.87; O -3.37 -0.10 0.05; In 0.32 -3.16 -1.18", "imaginary_wavenumber_cm⁻¹": 265}, "end": {"hydrogen_is": "H on metal", "hydrogen": [{"nearest_O_Å": 2.42, "its_metals": "In at 1.90 Å (5 O), In at 2.09 Å (5 O)", "Bader_charge_e": -0.42}]}, "end_over_the_start_eV": {"r²SCAN": 1.31, "HSE06": 1.38, "DD-PBE0": 1.37, "HISS": 1.53, "HSE06, relaxed": 1.37}, "barrier_eV": {"r²SCAN": 1.73, "HSE06": 1.7, "DD-PBE0": 1.71, "HISS": 1.75, "HSE06, relaxed": 1.7}, "barrier's_range_across_methods": {"eV": 0.05, "percent_of_their_mean": 3}, "zero-point_change_eV": -0.01, "rates": {"100 °C": {"prefactor_THz": 4.3, "log10_of_the_rate_per_second": {"r²SCAN": -10.8, "HSE06": -10.4, "DD-PBE0": -10.4, "HISS": -11.0, "HSE06, relaxed": -10.4}, "range_in_decades": 0.6, "H's_rate_over_D's": 1.3}, "250 °C": {"prefactor_THz": 4.5, "log10_of_the_rate_per_second": {"r²SCAN": -4.0, "HSE06": -3.7, "DD-PBE0": -3.8, "HISS": -4.2, "HSE06, relaxed": -3.8}, "range_in_decades": 0.5, "H's_rate_over_D's": 1.3}, "400 °C": {"prefactor_THz": 4.8, "log10_of_the_rate_per_second": {"r²SCAN": -0.3, "HSE06": -0.1, "DD-PBE0": -0.1, "HISS": -0.4, "HSE06, relaxed": -0.1}, "range_in_decades": 0.4, "H's_rate_over_D's": 1.3}}}]}], "note_on_the_runs": "A run of rough relaxations has up to four, with the time of all and the steps of the longest.", "run_times": ["rough r²SCAN relaxations of a search, in our DFT code, 9 runs (168 atoms): 361 to 752 s each on 4 vCPUs (AMD EPYC).", "rough r²SCAN bands, with their saddles and descents, in our DFT code, 8 runs (168 atoms): 359 to 1,621 s each on 8 vCPUs (AMD EPYC).", "r²SCAN saddle search and single point, in our DFT code, 3 runs (168 atoms): 201 to 258 s each on 8 vCPUs (AMD EPYC).", "single points in HSE06, DD-PBE0, HISS, with the search for lower states, in our DFT code, 3 runs (168 atoms): 38 to 45 s each on one H200.", "HSE06 saddle search and single point, in our DFT code, 2 runs (168 atoms): 28 to 32 s each on one H200.", "r²SCAN relaxation and single point, in our DFT code, 2 runs (168 atoms): 152 to 170 s each on 8 vCPUs (AMD EPYC).", "HSE06 relaxation and single point, in our DFT code, 2 runs (168 atoms): 22 s each on one H200.", "the whole cell's rough r²SCAN force constants, by finite differences, in our DFT code, 3 runs (168 atoms): 174 to 200 s each on one H200.", "single points in HSE06, DD-PBE0, HISS, with the search for lower states, in our DFT code (168 atoms): 41 s on one H100."]}